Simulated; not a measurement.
{"formula": "Na3MgRu2O6", "space_group": "P-1", "property": "magnetic ground state among collinear orders", "method": {"name": "r²SCAN", "program": "dft", "known_error": "On insulators without a U in our tests, it told rightly whether a magnet has a net moment or is an antiferromagnet in 124 of 135, missed measured ordered moments by 0.4 μB on average, and gave an order to 9 of 22 that really have none. Its competing phases and elements may have used any of our builds. Put on one zero, their energies agreed within 0.13 meV per atom in nine of ten, but about one magnetic run in fifty ended in another state."}, "notes": ["The moments are spins alone, and a site's is that within a sphere whose radius is about 0.4 of its atom's shortest bond.", "A label such as O1 counts that element's sites, in the structure's order."], "caution": "Some of these results are doubtful; see the notes after them.", "values": {"magnetic_order": "antiferromagnetic", "kind_of_order_is_decided_in_this_method": true, "net_moment_μB_per_formula_unit": 0.0, "site_moments_μB": {"Ru": [0.29, -0.29], "O1": [0.07, -0.07]}, "list_of_orders": [{"order": "spins opposed in none of the Ru–Ru pairs at 2.62 Å, half at 3.20 Å, none at 5.08 Å, all at 5.12 Å and none at 5.56 Å", "energy_meV_per_magnetic_atom": -2.8}, {"order": "the ground state's order (spins opposed in none of the Ru–Ru pairs at 2.62 Å, half at 3.20 Å, none at 5.08 Å, all at 5.12 Å and all at 5.56 Å)", "energy_meV_per_magnetic_atom": -2.7}, {"order": "spins opposed in none of the Ru–Ru pairs at 2.62 Å, half at 3.20 Å, half at 5.08 Å, half at 5.12 Å and half at 5.56 Å", "energy_meV_per_magnetic_atom": -2.4}, {"order": "spins opposed in none of the Ru–Ru pairs at 2.62 Å, half at 3.20 Å, all at 5.08 Å, none at 5.12 Å and all at 5.56 Å", "energy_meV_per_magnetic_atom": -2.3}, {"order": "parallel spins", "energy_meV_per_magnetic_atom": 0}, {"order": "spins opposed in all of the Ru–Ru pairs at 2.62 Å, none at 3.20 Å, all at 5.08 Å, all at 5.12 Å and none at 5.56 Å", "energy_meV_per_magnetic_atom": 55}]}, "structure": {"cell": {"a": 5.105, "b": 5.108, "c": 5.618, "alpha": 82.86, "beta": 72, "gamma": 63.98}, "sites": [["Na", "1a", 0, 0, 0], ["Na", "2i", 0.3443, 0.3272, 0.0013], ["Mg", "1f", 0.5, 0, 0.5], ["Ru", "2i", 0.1519, 0.6516, 0.5005], ["O", "2i", 0.0948, 0.3312, 0.7249], ["O", "2i", 0.232, 0.9903, 0.3023], ["O", "2i", 0.4248, 0.666, 0.698]], "relaxed_in": "r²SCAN", "starting_structure": "a guess, made by putting other elements into another crystal's structure, and relaxing or resizing it with learned potentials"}, "ground_state": {"method": "r²SCAN", "program": "dft", "energy_above_hull_meV_per_atom": 12}, "notes_on_the_results": {"notes": ["By their coarse meshes of k-points, the list's energies can be several meV off.", "Spins are parallel out to 2.63 Å, and opposed in half of the Ru–Ru pairs at 3.20 Å. The spins form (0 1 −1) layers 1.1 to 2.4 Å apart, two up and two down.", "This is the lowest state found from 20 collinear starts. The list's distances and energies, per Ru, are from rougher runs with fewer k-points, on the structure relaxed from parallel spins. With the two compared states relaxed and with the full k-points, this state lies 3.8 meV per Ru below parallel spins. The list leaves out further states, from −2.3 up.", "In r²SCAN, a gap as narrow as this crystal's is often half the real one, or less."]}}